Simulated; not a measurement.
{"material": "Pm-3m PdCu₃(100) on Pnma SrHfO₃(010)", "family": "metals on semiconductors and insulators", "design": {"substrate": "SrHfO3", "film": "PdCu3", "fit": 1}, "method": "One abrupt interface between two stoichiometric slabs in vacuum, at 0 K, with the film strained to the substrate. Indices are on the axes of each space group's standard setting. Each crystal was relaxed beforehand in r²SCAN+rVV10 in VASP. The learned potential PET-MAD ranked its faces and endings, and with D3 chose the arrangement, and but for magnetic metals and some other magnets set the film's thinning and inner displacements and each slab's far face, which DFT holds as they are. r²SCAN+rVV10 in our DFT code (PAW, 480 eV, dipole correction) relaxed up to 6 Å on each side of the interface, and the same atoms of each slab alone, for up to three pairs of endings. The values are those of the pair with the highest work of separation less the cost of its two cuts, which is the potential's less what the bare slabs gain in DFT. Band edges are those of the unstrained bulk crystals in HSE06, plus any spin–orbit shift from r²SCAN in VASP, lined up by the atoms' potentials in each slab's middle, and followed to the interface along any field there.", "check_against_measurements": {"summary": "The barriers were compared with published measurements on 249 pairs, whatever face was measured and with a pair's two barriers related by its measured gap, and were 0.45 eV off for electrons and 0.53 for holes (root mean square), with the largest misses on wide gaps. Their differences between two substrates under one metal beat predicting none, though for electrons only narrowly without the gaps of over 5 eV, but those between two metals on one substrate didn't: they were 0.44 eV off against 0.38, though 70% of those measured at 0.2 eV or more had the right sign. The works were compared with those of 62 pairs, mostly from liquid drops on ceramics or glass and then raised by 28% (the median by which the solid metals' calculated surface energies exceed their liquids' measured surface tensions), and were 0.76 J/m² too high on average, most of all on nitrides, SiC and diamond, and their differences were worse than predicting none (1.04 against 0.54 J/m²). The dipole is unchecked. Where two metals' barriers were calculated to differ by 0.65 eV or more, the measured difference was typically a third of that, so a ranking of metals is the calculation's, and may not hold in real contacts. The 25 electron barriers that were calculated at 0.6 eV or less, with 1.5 eV or more for holes, were 0.5 eV too low on average. About a fifth of the library was added after this comparison: most of its magnets, ordered alloys and semimetals, every crystal of over 24 atoms, and those with Pr, Nd or a noble gas. Eleven electron barriers with those metals, seven of them Cr's, were then 0.77 eV off, or 0.43 without Cr on BN, which was 2.2 eV too low. Three more were stopped unfinished.", "properties": {"electron barrier": {"bar": "missed, with an error in a change of substrate of 0.63 eV, against a bar of 0.40 and 1.31 for predicting no change", "least_change_taken_as_resolved": "0.65 eV"}, "hole barrier": {"bar": "missed, with an error in a change of substrate of 0.80 eV, against a bar of 0.40 and 1.71 for predicting no change", "least_change_taken_as_resolved": "0.8 eV"}}, "failed": {"a barrier's change between two metals on one substrate": "an error of 0.44 eV, against a bar of 0.40 and 0.38 for predicting no change", "work of separation": "an error in a change of 1.04 J/m², against a bar of 0.45 and 0.54 for predicting no change"}}, "known_limit": "Against measurements of liquid metals on crystals with a gap, this method's works of separation did worse than predicting no change. They are those of ideal, clean faces, and can be many times the measured ones, above all on diamond, SiC and nitrides.", "warnings": ["Nothing tests how far the two crystals would react in time, or whether this interface could be grown. Other faces, endings or oxygen contents can give very different values."], "substrate": {"formula": "SrHfO3", "space_group": "Pnma", "lattice_lengths_A": [5.779, 8.146, 5.761], "face": "(010)", "cells_in_the_ending": 1, "outer_planes_before_relaxing": "Hf₂O₂, O₂ at 0.6 Å, Sr₂O₂ at 2.3 Å", "on_the_relaxed_bare_face": "each element's outermost atom lies at a depth of 0.0 Å for O, 0.3 Å for Hf and 2.1 Å for Sr", "hse06_gap_eV": 5.74, "r2scan_rvv10_gap_without_spin_orbit_coupling_eV": 4.77, "spin_orbit_coupling_included": true, "bare_ionisation_energy_eV": 6.78, "bare_electron_affinity_eV": 1.04}, "film": {"formula": "PdCu3", "space_group": "Pm-3m", "lattice_lengths_A": [3.665, 3.665, 3.665], "face": "(100)", "cells_in_the_ending": 1, "outer_planes_before_relaxing": "PdCu, Cu₂ at 1.8 Å", "on_the_relaxed_bare_face": "each element's outermost atom lies at a depth of 0.0 Å for Pd and 0.1 Å for Cu", "note": "The lattice lengths are the unstrained crystal's, and the bare levels the strained film's.", "bare_work_function_eV": 4.94}, "fit": "5 cells of PdCu₃(100) on 2 of SrHfO₃(010), with [02-1] along [101], in 66.6 Å² and 180 atoms; the film is strained by −0.3% and −0.6% in the plane and +0.7% along its normal", "values": {"electron_barrier_eV": 2.61, "hole_barrier_eV": 3.14, "work_of_separation_J_per_m2": 1.45, "shortest_distance_across_A": 2.0, "interface_dipole_eV": 1.3}, "standard_errors": {"work_of_separation_J_per_m2": 0.02, "electron_barrier_eV": 0.22, "hole_barrier_eV": 0.22, "interface_dipole_eV": 0.07}, "definitions": {"electron_barrier_eV": "The substrate's conduction edge less the Fermi level.", "hole_barrier_eV": "The Fermi level less the substrate's valence edge.", "work_of_separation_J_per_m2": "The energy to part the interface into two relaxed slabs, with the film still strained.", "shortest_distance_across_A": "The shortest distance between an atom of the substrate and one of the film.", "interface_dipole_eV": "How far joining raises the film's levels against the substrate's, from where a common vacuum level puts them.", "standard_errors": "Rough allowances for tied endings, a field in a slab, charge in r²SCAN's bands or a semimetal's gap on the k-mesh. They aren't statistical, and leave out the method's own error."}, "search": ["the learned potential PET-MAD, with D3's dispersion, relaxed 32 placings of 4 pairs of endings, and has a work of separation of 1.45 J/m² for this one", "SrHfO₃ ends, before relaxing and in one cell of its face, in Hf₂O₂, O₂ at 0.6 Å, Sr₂O₂ at 2.3 Å", "PdCu₃ ends, before relaxing and in one cell of its face, in PdCu, Cu₂ at 1.8 Å"], "other_endings": ["in the same DFT with PdCu₃ ending in Cu₂, PdCu at 1.8 Å, which ranks 0.04 J/m² behind: electron barrier 2.17 eV, hole barrier 3.57 eV, dipole +1.44 eV and work of separation 1.41 J/m², with a bare work function of 4.66 eV for PdCu₃ and Cu–O nearest across (its joined cell's furthest atom, of Cu, moved 0.35 Å)", "in the same DFT with SrHfO₃ ending in Sr₂O₂, Hf₂O₂ at 1.9 Å, O₂ at 2.3 Å and PdCu₃ ending in Cu₂, PdCu at 1.8 Å, which ranks 0.37 J/m² behind: electron barrier 2.28 eV, hole barrier 3.46 eV, dipole +2.85 eV and work of separation 1.08 J/m², with a bare ionisation energy of 5.27 eV for SrHfO₃, a bare work function of 4.66 eV for PdCu₃ and Cu–O nearest across (its joined cell's furthest atom, of Cu, moved 0.39 Å)", "another pair of endings ties with the first, in this ranking or in the potential's alone, so its values could have come first"], "bonding": "shortest distance across 2.00 Å (Cu–O, the film's atom first); contacts within 1.17 times their covalent radii and 0.7 Å of both atoms' shortest: Cu–O 3.0 per nm² at 2.00–2.01 Å, Pd–O 3.0 per nm² at 2.24 Å, Pd–Hf 4.5 per nm² at 2.65–2.96 Å, Cu–Hf 4.5 per nm² at 2.75–3.09 Å", "structure": {"cell_A": [[5.761, 5.779, 0.0], [-5.761, 5.779, 0.0], [0.0, 0.0, 48.0]], "symbols": "Sr Sr O O O O Hf Hf O O Sr Sr O O O O Hf Hf O O Sr Sr O O O O Hf Hf O O Sr Sr O O O O Hf Hf O O Sr Sr O O O O Hf Hf O O Sr Sr O O O O Hf Hf O O Sr Sr O O O O Hf Hf O O Sr Sr O O O O Hf Hf O O Sr Sr O O O O Hf Hf O O Sr Sr O O O O Hf Hf O O Cu Cu Pd Cu Cu Cu Pd Cu Cu Cu Pd Cu Cu Cu Pd Cu Cu Cu Pd Cu Cu Cu Pd Cu Cu Cu Pd Cu Cu Cu Pd Cu Cu Cu Pd Cu Cu Cu Pd Cu Cu Cu Pd Cu Cu Cu Pd Cu Cu Cu Pd Cu Cu Cu Pd Cu Cu Cu Pd Cu Cu Cu Pd Cu Cu Cu Pd Cu Cu Cu Pd Cu Cu Cu Pd Cu Cu Cu Pd Cu", "substrate_atoms": 100, "positions_from_the_learned_potential_A": [[-2.76, 6.0, 7.45], [-0.11, 3.11, 7.45], [-2.52, 8.51, 7.31], [5.4, 5.62, 7.31], [1.18, 1.71, 9.07], [1.71, 4.6, 9.07], [0.01, 0.02, 9.31], [2.87, 2.91, 9.31], [-1.18, 9.86, 9.59], [-1.69, 6.97, 9.59], [2.9, 5.63, 11.4], [-0.02, 8.52, 11.41], [2.5, 2.99, 11.39], [-5.38, 5.88, 11.39], [-1.62, 7.04, 13.13], [-1.26, 9.93, 13.13], [-2.88, 8.67, 13.42], [0.0, 0.0, 13.42], [1.62, 4.52, 13.71], [1.26, 1.63, 13.71], [-2.91, 5.92, 15.46], [0.03, 3.03, 15.46], [-2.49, 8.59, 15.46], [5.37, 5.7, 15.46], [1.26, 1.63, 17.2], [1.62, 4.52, 17.2], [0.0, 0.0, 17.49], [-2.88, 8.67, 17.49], [-1.26, 9.93, 17.78], [-1.62, 7.04, 17.78], [2.91, 5.64, 19.53], [-0.03, 8.53, 19.53], [2.49, 2.97, 19.53], [-5.37, 5.86, 19.53], [-1.62, 7.04, 21.3], [-1.25, 9.92, 21.28], [2.87, 2.89, 21.56], [-5.76, 5.78, 21.56], [1.64, 4.53, 21.84], [1.25, 1.63, 21.84], [-2.91, 5.93, 23.62], [0.05, 3.02, 23.66], [-2.56, 8.61, 23.62], [5.38, 5.75, 23.6], [1.27, 1.59, 25.33], [1.6, 4.48, 25.35], [0.0, 11.55, 25.59], [2.88, 2.9, 25.63], [-1.19, 9.84, 25.72], [-1.69, 6.96, 25.7], [3.0, 6.0, 7.45], [-0.11, 8.89, 7.45], [-2.52, 2.73, 7.31], [-0.36, 5.62, 7.31], [1.18, 7.49, 9.07], [-4.06, 4.6, 9.07], [0.01, 5.8, 9.31], [-2.9, 2.91, 9.31], [-1.18, 4.08, 9.59], [4.07, 6.97, 9.59], [-2.86, 5.63, 11.4], [-0.02, 2.74, 11.41], [2.5, 8.77, 11.39], [0.39, 5.88, 11.39], [4.14, 7.04, 13.13], [-1.26, 4.15, 13.13], [2.88, 8.67, 13.42], [0.0, 5.78, 13.42], [-4.14, 4.52, 13.71], [1.26, 7.41, 13.71], [2.85, 5.92, 15.46], [0.03, 8.81, 15.46], [-2.49, 2.81, 15.46], [-0.39, 5.7, 15.46], [1.26, 7.41, 17.2], [-4.14, 4.52, 17.2], [0.0, 5.78, 17.49], [2.88, 8.67, 17.49], [-1.26, 4.15, 17.78], [4.14, 7.04, 17.78], [-2.85, 5.64, 19.53], [-0.03, 2.75, 19.53], [2.49, 8.75, 19.53], [0.39, 5.86, 19.53], [4.14, 7.04, 21.24], [-1.26, 4.15, 21.25], [2.88, 8.66, 21.56], [0.0, 5.77, 21.56], [-4.13, 4.52, 21.85], [1.25, 7.41, 21.85], [2.85, 5.9, 23.66], [0.0, 8.81, 23.62], [-2.44, 2.78, 23.6], [-0.38, 5.64, 23.6], [1.29, 7.35, 25.2], [-4.17, 4.45, 25.19], [-0.01, 5.8, 25.59], [2.86, 8.67, 25.56], [-1.19, 4.07, 25.85], [4.06, 6.93, 25.86], [-3.58, 7.01, 40.69], [5.64, 5.86, 40.69], [0.46, 1.81, 38.91], [-4.15, 5.28, 38.9], [-3.58, 7.01, 37.07], [5.64, 5.86, 37.07], [0.46, 1.81, 35.26], [-4.15, 5.28, 35.26], [-3.57, 7.01, 33.41], [5.64, 5.86, 33.41], [0.46, 1.81, 31.6], [-4.15, 5.27, 31.62], [-3.59, 6.96, 29.82], [5.61, 5.88, 29.72], [0.58, 1.81, 27.87], [-4.15, 5.25, 28.06], [-0.12, 5.86, 40.69], [-2.43, 4.7, 40.69], [-1.85, 6.44, 38.91], [-0.7, 4.12, 38.9], [-0.12, 5.86, 37.07], [-2.42, 4.7, 37.07], [-1.85, 6.44, 35.26], [-0.69, 4.13, 35.26], [-0.12, 5.86, 33.41], [-2.42, 4.7, 33.41], [-1.83, 6.44, 31.6], [-0.7, 4.12, 31.62], [-0.13, 5.83, 29.72], [-2.36, 4.77, 29.78], [-1.87, 6.53, 27.88], [-0.78, 4.09, 27.83], [1.03, 9.33, 40.69], [-1.27, 8.17, 40.69], [-0.7, 9.9, 38.91], [0.46, 7.59, 38.9], [1.03, 9.32, 37.07], [-1.27, 8.17, 37.07], [-0.69, 9.9, 35.26], [0.46, 7.59, 35.26], [1.03, 9.33, 33.41], [-1.27, 8.17, 33.41], [-0.71, 9.92, 31.61], [0.47, 7.59, 31.61], [0.94, 9.37, 29.82], [-1.22, 8.14, 29.83], [-0.72, 9.87, 27.88], [0.48, 7.57, 28.04], [-1.27, 2.39, 40.69], [2.18, 7.01, 40.69], [2.76, 8.75, 38.91], [3.91, 6.44, 38.9], [-1.27, 2.39, 37.07], [2.18, 7.01, 37.07], [2.76, 8.75, 35.26], [3.91, 6.44, 35.26], [-1.27, 2.39, 33.41], [2.19, 7.01, 33.41], [2.77, 8.75, 31.55], [3.91, 6.45, 31.61], [-1.2, 2.36, 29.74], [2.18, 6.92, 29.77], [2.7, 8.76, 28.2], [3.92, 6.51, 27.83], [3.34, 4.7, 40.69], [1.03, 3.55, 40.69], [1.61, 5.28, 38.91], [2.76, 2.97, 38.9], [3.34, 4.7, 37.07], [1.03, 3.55, 37.07], [1.61, 5.28, 35.26], [2.76, 2.97, 35.26], [3.34, 4.7, 33.41], [1.03, 3.55, 33.41], [1.6, 5.27, 31.6], [2.76, 2.97, 31.56], [3.39, 4.79, 29.78], [0.94, 3.58, 29.78], [1.62, 5.21, 27.88], [2.77, 2.99, 28.32]], "relaxed_positions_A": [[-2.76, 6.0, 7.45], [-0.11, 3.11, 7.45], [-2.52, 8.51, 7.31], [5.4, 5.62, 7.31], [1.18, 1.71, 9.07], [1.71, 4.6, 9.07], [0.01, 0.02, 9.31], [2.87, 2.91, 9.31], [-1.18, 9.86, 9.59], [-1.69, 6.97, 9.59], [2.9, 5.63, 11.4], [-0.02, 8.52, 11.41], [2.5, 2.99, 11.39], [-5.38, 5.88, 11.39], [-1.62, 7.04, 13.13], [-1.26, 9.93, 13.13], [-2.88, 8.67, 13.42], [0.0, 0.0, 13.42], [1.62, 4.52, 13.71], [1.26, 1.63, 13.71], [-2.91, 5.92, 15.46], [0.03, 3.03, 15.46], [-2.49, 8.59, 15.46], [5.37, 5.7, 15.46], [1.26, 1.63, 17.2], [1.62, 4.52, 17.2], [0.0, 0.0, 17.49], [-2.88, 8.67, 17.49], [-1.26, 9.93, 17.78], [-1.62, 7.04, 17.78], [2.91, 5.64, 19.53], [-0.03, 8.53, 19.53], [2.49, 2.97, 19.53], [-5.37, 5.86, 19.53], [-1.62, 7.05, 21.3], [-1.25, 9.93, 21.29], [2.87, 2.89, 21.56], [-5.76, 5.78, 21.56], [1.63, 4.53, 21.83], [1.26, 1.63, 21.83], [-2.91, 5.94, 23.61], [0.06, 3.02, 23.65], [-2.57, 8.62, 23.61], [5.38, 5.78, 23.6], [1.27, 1.59, 25.33], [1.6, 4.48, 25.33], [0.01, 11.55, 25.58], [2.89, 2.91, 25.62], [-1.2, 9.86, 25.69], [-1.67, 6.99, 25.67], [3.0, 6.0, 7.45], [-0.11, 8.89, 7.45], [-2.52, 2.73, 7.31], [-0.36, 5.62, 7.31], [1.18, 7.49, 9.07], [-4.06, 4.6, 9.07], [0.01, 5.8, 9.31], [-2.9, 2.91, 9.31], [-1.18, 4.08, 9.59], [4.07, 6.97, 9.59], [-2.86, 5.63, 11.4], [-0.02, 2.74, 11.41], [2.5, 8.77, 11.39], [0.39, 5.88, 11.39], [4.14, 7.04, 13.13], [-1.26, 4.15, 13.13], [2.88, 8.67, 13.42], [0.0, 5.78, 13.42], [-4.14, 4.52, 13.71], [1.26, 7.41, 13.71], [2.85, 5.92, 15.46], [0.03, 8.81, 15.46], [-2.49, 2.81, 15.46], [-0.39, 5.7, 15.46], [1.26, 7.41, 17.2], [-4.14, 4.52, 17.2], [0.0, 5.78, 17.49], [2.88, 8.67, 17.49], [-1.26, 4.15, 17.78], [4.14, 7.04, 17.78], [-2.85, 5.64, 19.53], [-0.03, 2.75, 19.53], [2.49, 8.75, 19.53], [0.39, 5.86, 19.53], [4.14, 7.04, 21.24], [-1.27, 4.16, 21.25], [2.88, 8.66, 21.56], [0.01, 5.77, 21.56], [-4.14, 4.51, 21.86], [1.26, 7.4, 21.86], [2.85, 5.9, 23.65], [-0.0, 8.81, 23.61], [-2.42, 2.79, 23.61], [-0.38, 5.63, 23.6], [1.3, 7.35, 25.19], [-4.17, 4.46, 25.19], [-0.01, 5.81, 25.57], [2.86, 8.68, 25.56], [-1.2, 4.08, 25.88], [4.07, 6.94, 25.89], [-3.59, 7.01, 40.74], [5.63, 5.86, 40.74], [0.44, 1.81, 38.96], [-4.17, 5.28, 38.95], [-3.59, 7.01, 37.12], [5.63, 5.86, 37.12], [0.44, 1.81, 35.31], [-4.17, 5.28, 35.31], [-3.59, 7.01, 33.46], [5.63, 5.86, 33.46], [0.45, 1.8, 31.64], [-4.17, 5.27, 31.64], [-3.61, 6.96, 29.83], [5.6, 5.88, 29.73], [0.59, 1.81, 27.84], [-4.16, 5.25, 28.09], [-0.14, 5.86, 40.74], [-2.44, 4.7, 40.74], [-1.86, 6.43, 38.96], [-0.71, 4.12, 38.95], [-0.14, 5.85, 37.12], [-2.44, 4.7, 37.12], [-1.86, 6.43, 35.31], [-0.71, 4.12, 35.31], [-0.13, 5.86, 33.46], [-2.44, 4.7, 33.46], [-1.85, 6.44, 31.65], [-0.71, 4.12, 31.64], [-0.14, 5.82, 29.73], [-2.36, 4.78, 29.79], [-1.9, 6.54, 27.86], [-0.79, 4.08, 27.85], [1.02, 9.32, 40.74], [-1.29, 8.17, 40.74], [-0.71, 9.9, 38.96], [0.44, 7.59, 38.95], [1.02, 9.32, 37.12], [-1.29, 8.17, 37.12], [-0.71, 9.9, 35.31], [0.44, 7.59, 35.31], [1.02, 9.32, 33.46], [-1.28, 8.17, 33.46], [-0.72, 9.92, 31.66], [0.46, 7.58, 31.64], [0.91, 9.37, 29.83], [-1.23, 8.13, 29.85], [-0.74, 9.85, 27.88], [0.47, 7.55, 28.07], [-1.29, 2.39, 40.74], [2.17, 7.01, 40.74], [2.75, 8.74, 38.96], [3.9, 6.43, 38.95], [-1.29, 2.39, 37.12], [2.17, 7.01, 37.12], [2.75, 8.75, 35.31], [3.9, 6.43, 35.31], [-1.28, 2.39, 33.46], [2.17, 7.01, 33.46], [2.75, 8.75, 31.57], [3.9, 6.45, 31.64], [-1.21, 2.35, 29.75], [2.17, 6.91, 29.79], [2.68, 8.76, 28.21], [3.9, 6.52, 27.84], [3.32, 4.7, 40.74], [1.02, 3.54, 40.74], [1.59, 5.28, 38.96], [2.75, 2.97, 38.95], [3.32, 4.7, 37.12], [1.02, 3.54, 37.12], [1.6, 5.28, 35.31], [2.75, 2.97, 35.31], [3.32, 4.7, 33.46], [1.02, 3.54, 33.46], [1.59, 5.27, 31.64], [2.74, 2.97, 31.59], [3.38, 4.79, 29.8], [0.92, 3.58, 29.79], [1.61, 5.2, 27.87], [2.76, 2.99, 28.37]], "largest_force_eV_per_A": 0.01}, "run_times": ["structure search with the learned potential PET-MAD and D3 (180 atoms): 454 s on 16 vCPUs (AMD EPYC).", "r²SCAN+rVV10 potentials and edges of a bulk crystal in our DFT code (20 atoms): 13 s on 16 vCPUs (AMD EPYC).", "HSE06 band edges of a bulk crystal in our DFT code (20 atoms): 32 s on 60 vCPUs (AMD EPYC).", "r²SCAN+rVV10 relaxation of a slab in our DFT code, 7 runs (80 to 180 atoms): 41 to 2,253 s each on 16 vCPUs (AMD EPYC, Intel Xeon).", "r²SCAN+rVV10 single point of a slab in our DFT code, 7 runs (80 to 180 atoms): 83 to 2,403 s each on 16 vCPUs (AMD EPYC, Intel Xeon)."]}